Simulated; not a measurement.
{"what": "One C atom of 25 eV hits bare Si(100), with buckled dimers (p(2×2)), along the normal, as an ion from a plasma would", "aimed_at": "point 1 of an evenly scattered sequence", "series": "Other records change one of the energy, the projectile, the angle, the aim and the surface.", "method": "Born–Oppenheimer dynamics on r²SCAN forces from plane-wave PAW DFT in VASP, at a cutoff of 400 eV, with the PAW files Si_GW, H_GW and C_GW_new, the Γ point, Gaussian smearing of 0.08 eV and no dipole correction. Our script moved the atoms by velocity Verlet, with a varying time step. The slab was relaxed in r²SCAN, to forces of 0.04 eV/Å, and starts at rest, with no thermal or zero-point motion. The C arrives as a neutral atom with 25 eV far from the surface, and stands for an ion that has been neutralised on its way in. It starts spin-polarised, and the total spin is free to change. A lower spin is tried as it nears an atom, and is taken once it's the lower state, with the difference going into the projectile's motion. The atoms at the slab's back are on weak springs, with friction and a mass of at least 16 daltons, so that they take up the shock as a deep solid would. Atoms over 6.1 Å to the side of the first contact have a weaker friction, which takes up what would have spread sideways, unless the projectile has touched them or they're off their sites. Spin-polarised states are tried as atoms come loose. They're also tried every 70 steps while a bond is broken. From 39 fs on, up to 32 more trials come every four steps while a recoil of B, C, N, O, S, Se, Mo or W that has been torn from its bonds has no moment, or has come back with a high spin (when a lower one is tried), and up to 20 of them every ten steps while a bond is broken and there's no spin. A torn recoil counts as loose. If a trial's state is lower, and the atom or group that gains the moment is loose, that gets the difference back as motion, having been pulled back by too high a state. Otherwise the difference is lost. Whatever comes clear of the slab is taken out of the cell, and its energy is corrected for the rest of its way by calculating it and the slab apart. The run ends 60 fs after the last atom had 1 eV or was on its way out, or at a limit of time or steps. It goes on for up to 510 fs after the hardest collision while a halogen, or a projectile heavier than He, is driven in and most of the energy is potential, since it may then rebound. If a bond has changed, an atom other than H is over 2 Å from its place, or the slab has gained or lost an atom, it's then relaxed with its back held, which is a sudden quench. Any fall to another spin state that VASP made by itself, between trials, counts in the total's error.", "surface": "The slab was cut from the bulk crystal, with 7 atomic layers and an H-capped back. The lowest 2 layers and their H are held. The p(2×2) buckling stands in for the real face's closely related c(4×2). For this impact it was repeated sideways, to 2 times the area and thickened by 2.7 Å of its crystal. The cell is Si₁₄₄H₃₂, over 236 Å², and 11.9 Å thick. Here only 64 atoms count as its back, and the rest are free.", "known_errors": "This is one trajectory, and no yield or mean. The first collision changes smoothly with the aim and the energy, but what leaves and what damage stays can change wholly with a shift of a few tenths of an Å, as a real surface's vibrations would bring. The surface is undamaged, where one under a plasma is soon disordered. The electrons stay in their ground state, so an ion's neutralisation energy and any heating of the electrons are left out. Along the part of its path that lies no more than 1 Å outside the slab, Lindhard and Scharff's formula puts the projectile's loss to them at 2.3 eV (9% of its energy), which is only a rough guide for so slow an atom. A real atom needs spin–orbit coupling to change its total spin, and so may well keep it through a collision in which this one loses it. The usual cells' sizes and frictions were tested with the learned potential NEP89 and a ZBL repulsion, on 780 impacts of Ar at 25 to 75 eV on 13 surfaces, against cells of about 800 to 1,500 atoms, which for the amorphous ones were wider but no deeper. The projectile's fate was the same in 97%, and the energy that it kept differed by a mean 0.4% of the impact's. Where either cell lost an atom off its top, both lost as many in about 70%. The counts of broken bonds differed by 28% of their mean. This sort of impact hasn't been checked against measurements.", "depths": "Depths count down from the host's top, which is the highest atom of its own elements in the slab at rest, outside any loose molecule, and are negative above that. Bonds are judged by distance.", "first_atoms_near_the_line_of_flight_in_r²SCAN": [{"atom": "Si", "depth_Å": 0.0, "off_the_line_by_Å": 1.79, "bonded_to": "3 Si", "its_shortest_bond_Å": 2.32}, {"atom": "Si", "depth_Å": 1.43, "off_the_line_by_Å": 0.84, "bonded_to": "4 Si", "its_shortest_bond_Å": 2.33}, {"atom": "Si", "depth_Å": 2.67, "off_the_line_by_Å": 1.49, "bonded_to": "4 Si", "its_shortest_bond_Å": 2.38}, {"atom": "Si", "depth_Å": 4.08, "off_the_line_by_Å": 1.92, "bonded_to": "4 Si", "its_shortest_bond_Å": 2.37}], "outcome_in_r²SCAN": "The C stays, and once relaxed lies 2.1 Å beneath the host's top, bonded to 4 Si (1.86 to 1.95 Å). Nothing leaves within 294 fs. Once relaxed, atoms of the slab that have moved by over 1 Å: 7 Si (the deepest began 5.6 Å beneath the host's top), of which 1 took a like atom's place. The furthest move is 2.87 Å. Bonds between its remaining atoms that are broken: 11 Si–Si. New ones: 12 Si–Si (2.29 to 2.59 Å).", "the_trajectory_in_r²SCAN": {"fs": 294, "steps": 212, "the_projectile's_greatest_depth_Å": 3.71, "its_closest_approaches_Å": {"Si": 1.21}, "falls_to_a_lower_electronic_state": ["0.04 eV at 176 fs"], "greatest_kinetic_energy_of_one_of_the_slab's_atoms_eV": {"Si": {"in_the_trajectory": 9.96, "from_a_head-on_collision_of_two_free_atoms": 20.98}}, "where_the_energy_is_at_the_end_eV": {"the_motion_of_all_that_left": 0.0, "the_motion_of_all_that_stayed": 7.7, "potential_energy": 12.0, "taken_up_by_friction": 5.04, "lost_in_changes_of_electronic_state": 0.03, "lost_by_the_total's_error": 0.22}, "some_steps": {"columns": ["fs", "the projectile's depth, Å", "its kinetic energy, eV", "its nearest atom, Å", "the slab's kinetic energy, eV", "the potential energy, eV"], "rows": [[0.4, -3.01, 25.31, "Si 3.50", 0.0, -0.31], [3.6, -2.38, 25.72, "Si 2.97", 0.0, -0.72], [6.6, -1.75, 26.46, "Si 2.49", 0.01, -1.46], [9.7, -1.12, 27.53, "Si 2.07", 0.03, -2.56], [12.6, -0.49, 28.59, "Si 1.78", 0.04, -3.64], [15.6, 0.14, 27.26, "Si 1.53", 0.06, -2.39], [18.4, 0.66, 15.45, "Si 1.21", 2.06, 7.52], [19.0, 0.74, 13.99, "Si 1.21", 3.49, 7.54], [39.3, 2.49, 8.52, "Si 1.36", 11.1, 5.25], [71.4, 3.64, 1.75, "Si 1.71", 12.93, 10.11], [163.8, 2.69, 0.7, "Si 1.56", 7.47, 15.18], [286.3, 3.1, 0.21, "Si 1.87", 7.77, 11.89]]}}, "the_hardest_collision": {"about": "The step with the greatest force on the projectile, before anything had left. Its potential energy counts from the slab at rest and the projectile far away, and is a single point in each method on r²SCAN's structures. ", "fs": 18.4, "depth_Å": 0.66, "nearest_atom": "Si", "distance_Å": 1.21, "r²SCAN_force_eV_per_Å": 59.7, "the_projectile's_kinetic_energy_eV": 15.45, "potential_energy_eV": {"r²SCAN": 7.58, "r²SCAN+rVV10": 7.49, "PBEsol": 6.61, "RPBE": 7.8}, "the_methods'_spread": "1.19 eV, which is 5% of the impact's energy", "potential_energy_in_tests_eV": {"r²SCAN with a cutoff of 600 eV": 7.55}}, "afterwards": {"about": "The slab was relaxed in r²SCAN to forces of 0.04 eV/Å, which can leave a few tenths of an eV of strain. The lasting energy is that of this slab over the untouched slab's and the free projectile's. The other methods' are single points on r²SCAN's structures. One k-point couples the damage to its periodic images, so each method's value includes +1.08 eV, by which a shifted 2×2 mesh changes r²SCAN's on the same structures.", "methods_on_its_sign": "too near zero to tell", "starting_places_with_no_like_atom_within_1_Å": "6 Si", "the_projectile's_place": "0.63 -4.48 -2.14", "the_furthest_moves_of_over_1_Å": ["Si from -1.33 -3.25 -2.67 to -2.01 -2.59 0.04", "Si from -0.12 0.83 -1.43 to 2.21 1.58 -2.38", "Si from 1.37 -3.23 -5.55 to 0.03 -3.67 -3.70", "Si from 2.77 -4.63 -4.31 to 1.74 -3.87 -5.49", "Si from -1.78 -0.08 0.00 to -1.04 1.05 -0.96", "Si from 0.04 -4.76 -1.45 to -0.43 -4.29 -0.51", "Si from -2.70 -1.73 -1.43 to -1.90 -1.04 -1.71"]}, "starting_structure": {"about": "36 atoms at and beneath the first contact, relaxed in r²SCAN. All places are in Cartesian Å, with x and y from the aim, and z from the host's top. The line of flight crosses x = y = 0 at z = 1.99.", "cell": [[10.872, 10.872, 0.0], [-10.872, 10.872, 0.0], [0.0, 0.0, 25.9]], "r²SCAN_gap_on_these_k-points_eV": 0.43, "atoms": ["Si -1.78 -0.08 0.00", "Si -0.88 4.45 -0.01", "Si 4.55 -0.98 -0.01", "Si -6.32 -0.98 -0.01", "Si -4.76 -2.54 -0.70", "Si 0.69 2.89 -0.71", "Si 2.09 -3.95 -0.71", "Si -3.34 1.48 -0.71", "Si -0.12 0.83 -1.43", "Si -2.70 -1.73 -1.43", "Si 2.74 3.70 -1.44", "Si 2.91 -1.90 -1.45", "Si -2.53 3.54 -1.45", "Si 0.04 -4.76 -1.45", "Si -5.40 0.67 -1.45", "Si 5.47 0.67 -1.45", "Si 0.04 6.11 -1.45", "Si -1.33 -3.25 -2.67", "Si 1.39 -0.53 -2.67", "Si 4.11 2.19 -2.68", "Si -1.32 2.18 -2.98", "Si -4.04 -0.53 -2.98", "Si 1.39 4.90 -2.98", "Si 4.11 -3.25 -2.98", "Si 1.39 -5.97 -2.98", "Si 0.05 -1.92 -4.08", "Si 2.73 0.85 -4.08", "Si -2.71 -4.59 -4.08", "Si -2.66 0.81 -4.31", "Si 0.01 3.57 -4.31", "Si 2.77 -4.63 -4.31", "Si -1.27 -0.59 -5.55", "Si 1.41 2.17 -5.55", "Si 1.37 -3.23 -5.55", "Si 4.05 -0.48 -5.55", "Si 0.05 0.81 -6.90"]}, "run_times": ["r²SCAN relaxation in VASP (176 atoms): 1,310 s on 32 vCPUs (Intel Xeon).", "single points of a free atom or molecule in VASP, in several spin states (r²SCAN), 2 runs (1 atoms): 41 to 46 s each on 16 vCPUs (AMD EPYC, Intel Xeon).", "a leg of a r²SCAN trajectory in VASP, 8 runs (177 atoms): 5,287 to 7,718 s each on 32 vCPUs (AMD EPYC).", "r²SCAN relaxation in VASP, after an impact (177 atoms): 10,836 s on 32 vCPUs (AMD EPYC).", "single points in VASP (r²SCAN, r²SCAN+rVV10, PBEsol, RPBE), 3 runs (176 to 177 atoms): 286 to 1,238 s each on 32 vCPUs (AMD EPYC, Intel Xeon).", "single points of a free atom or molecule in VASP, in several spin states (r²SCAN, r²SCAN+rVV10, PBEsol, RPBE) (1 atoms): 68 s on 16 vCPUs (Intel Xeon).", "single point in VASP (r²SCAN), 4 runs (176 to 177 atoms): 477 to 2,321 s each on 32 vCPUs (AMD EPYC, Intel Xeon).", "r²SCAN single point in VASP, with Bader's charges by critic2 (176 atoms): 283 s on 32 vCPUs (AMD EPYC)."]}